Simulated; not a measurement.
{"reaction": "IrH(PF3)4 + SiH2 → Ir(SiH3)(PF3)4", "what": "Insertion in the gas: SiH2 inserts into the Ir–H bond.", "about": "One reaction of two uncharged molecules in the gas. The first is a precursor for atomic layer or chemical vapour deposition, a fragment of one or the product of its earlier exchanges, and the other a co-reactant, etchant, by-product or radical that it may meet. Such reactions run where doses overlap, and are only analogues of those on a surface. The reaction was listed by rule, so the same pair may react faster in another way, and its molecules may never have been made. Each is taken as a monomer, though some, such as BH3 and many of Al's, dimerise. Formulas show which atoms are joined, and no multiple bonds.", "method": {"program": "PySCF 2.15.1, in Gaussian basis sets with density fitting. Elements beyond Kr have scalar-relativistic core potentials, and lighter ones no relativity.", "search": "The learned potential OrbMol-v2 searched each molecule's shapes, conformers and spins. It sought the path from random guesses with the bonds half made, and by drawing the free molecules together, and followed each saddle down on both sides. Isomers of one complex are taken to interconvert freely.", "structures": "The lowest few forms of each molecule and the lowest path's saddles were relaxed in ωB97X-D3(BJ), in def2-TZVP with def2-SVP on C and H. So were that path's intermediates, and the reactants' complex and the deepest one where the potential binds them by over 34 kJ/mol, in one whole spin. That functional also gave the harmonic vibrations (by finite differences), the dipoles, the Mayer bond orders and the Hirshfeld charges, whose free atoms are spherical, spin-restricted Hartree–Fock ones.", "energies": "Single points on those structures in def2-TZVPD, with no counterpoise correction. ωB97M-V is the main method, and each molecule has the spin that is lowest in it. Open shells are unrestricted, and so is a singlet saddle, pair's complex or molecule with a partly filled d shell, where ωB97X-D3(BJ) finds that lower. Those states were tested for stability only in that functional, from which the others start. The d⁰ molecules of Cr, Ru and Os were tested too, unless a doubt says otherwise, but are taken as open shells only where all four functionals prefer that by 8 kJ/mol or more, since exact exchange favours it. Other singlet molecules are restricted and untested. r²SCAN has no exact exchange, and usually puts barriers too low. Spin–orbit coupling is left out, but for the levels of free O, OH and halogen atoms, which are from separate first-order PBE0 runs in our DFT code.", "thermal_terms": "Ideal gases at 1 bar, of rigid rotors with unscaled harmonic vibrations, each in one conformer. The entropy of modes under about 100 cm⁻¹ is damped by Grimme's formula. All the methods share these terms."}, "known_errors": ["Against measurements on small molecules, ωB97M-V missed three of our five marks. Its reaction enthalpies are off by 7 kJ/mol on average (8%) in 27 cases with no transition metal, which passed, and by 20 (24%) in 14 with one, which missed. Its 16 rates of abstraction are off threefold on average, which passed. Its 12 other rates are off twentyfold, and their changes between like cases by 106%, which missed. The worst are its only two of transition metals: Ti(NMe2)4 with NH3 is ten million times too slow, for no known reason, and Fe(CO)4 with H2, which changes spin, 20,000 times too fast. Its 20 activation energies are off by 7 kJ/mol (42%), which missed. In that order CCSD(T), which lacks that Ti case, is off by 6%, 16%, elevenfold, eightfold and 21%. Four more cases have no calculated rate. Nearly all the rates are of silanes and germanes, and none is of Mo, W, Ru, Rh or Ir, nor of an exchange between centres, a silylation, an addition to an oxo or a transfer of O.", "In 47 random cases with a rate, most of them small, a separate search from other random starts gave one over ten times higher in 1 (2%), by 300,000 times, and over ten times lower in 2.", "DFT refines only the potential's lowest saddle for a stage, unless that fails. "], "molecules": {"IrH(PF3)4": {"spin": "singlet", "reacting_bonds": ["Ir–H 1.63 Å, order 0.72"], "charges_e": ["Ir -0.23"], "dipole_D": 0.54, "symmetry_number": 3}, "SiH2": {"spin": "singlet", "dipole_D": 0.27, "symmetry_number": 2}, "Ir(SiH3)(PF3)4": {"spin": "singlet", "reacting_bonds": ["Ir–Si 2.45 Å, order 0.69", "Si–H 1.49 Å, order 0.94"], "charges_e": ["Ir -0.25", "Si +0.15"], "dipole_D": 1.01, "symmetry_number": 3}}, "the_parted_bond_in_the_product": "Ir–H 3.30 Å, order 0.00", "reaction_enthalpy_at_298_K_kJ_mol": {"ωB97M-V": -260.4, "PW6B95-D3(BJ)": -272.1, "PBE0-D3(BJ)": -279.9, "r²SCAN-D4": -282.9, "range": "22.5 kJ/mol, 8% of their mean size", "signs": "agree"}, "of_which_zero_point_kJ_mol": 18.8, "reaction_entropy_at_298_K_J_mol_K": -184.1, "ωB97M-V_reaction_free_energy_at_1_bar_kJ_mol": {"100 °C": -191.6, "200 °C": -173.2, "300 °C": -154.8, "400 °C": -136.6}, "paths": [{"whole_spin": "singlet", "tries": 64, "path": "The lowest found, which DFT didn't confirm whole, so it has no rate. A lower one may exist.", "stages": [{"no_saddle_in_DFT": "The potential has one between the reactants' complex and the product. DFT converged no saddle from it.", "electronic_energy_of_the_potentials_saddle_over_the_free_reactants_kJ_mol": {"ωB97M-V": 48.4, "PW6B95-D3(BJ)": 24.7, "PBE0-D3(BJ)": 17.8, "r²SCAN-D4": 6.3, "range": "42.1 kJ/mol, 173% of their mean size", "signs": "agree"}}], "lowest_complexes_found": [{"what": "the reactants' complex", "enthalpy_over_the_free_reactants_at_298_K_kJ_mol": {"ωB97M-V": -52.4, "PW6B95-D3(BJ)": -71.3, "PBE0-D3(BJ)": -75.0, "r²SCAN-D4": -76.9, "range": "24.5 kJ/mol, 36% of their mean size", "signs": "agree"}, "entropy_at_298_K_J_mol_K": -178.8, "parting": ["Ir–H 1.62 Å, order 0.70"], "forming": ["Ir–Si 2.76 Å, order 0.44", "Si–H 3.34 Å, order 0.00"], "other_bonds_between_the_two": ["P–Si 3.16 Å, order 0.17", "P–Si 3.13 Å, order 0.15", "P–Si 3.16 Å, order 0.17"], "charge_on_the_first_reactants_atoms_e": 0.33}]}], "run_times": ["search over shapes, conformers and spins, with the learned potential OrbMol-v2, 3 runs (3 to 21 atoms): 13 to 91 s each on 4 vCPUs (AMD EPYC, Intel Xeon).", "ωB97X-D3(BJ) relaxations and vibrations, and single points in four functionals, in PySCF, 2 runs (18 to 21 atoms): 4,472 to 6,748 s each on 32 vCPUs (AMD EPYC).", "ωB97X-D3(BJ) relaxations and vibrations, and single points in four functionals, in PySCF (3 atoms): 13 s on 4 vCPUs (AMD EPYC).", "search for a reaction's path, with the learned potential OrbMol-v2 (21 atoms): 677 s on 16 vCPUs (AMD EPYC).", "ωB97X-D3(BJ) saddle search and vibrations, and single points in four functionals, in PySCF (21 atoms): 38,341 s on 32 vCPUs (Intel Xeon).", "ωB97X-D3(BJ) relaxation of a complex, its vibrations, and single points in four functionals, in PySCF (21 atoms): 7,594 s on 32 vCPUs (AMD EPYC)."]}